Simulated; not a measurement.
{"material": "amorphous Si₃₉La₃₄Mg₂₇ oxide", "family": "silicate, aluminate and oxynitride glasses", "design": {"Al": 0, "Mg": 27, "Sr": 0, "La": 34, "Y": 0, "Sc": 0, "Ta": 0, "Ti": 0, "nitrogen": 0}, "nominal_atomic_percent": {"Si": 15.23, "La": 13.28, "Mg": 10.55, "O": 60.94}, "method": "One small cell of this glass, which a learned potential quenched from the melt. r²SCAN in the DFT code relaxed the atoms without spin, in a cell whose volume the potential had set, and HSE06 was run on the result. A gap lies between a cell's highest filled and lowest empty levels at Γ, so tail and defect states count. The formation energy is from the elements' crystals and O₂ and N₂ molecules, with no correction. The quench is many orders of magnitude faster than any real melt's, and the glass has no hydrogen or pores, so a deposited film may be denser or lighter. This composition may crystallise or unmix when it is really melted.", "check_against_measurements": "None of these values has been checked against measurements.", "atoms_in_the_cell": {"La": 12, "Mg": 8, "O": 50, "Si": 12}, "shows_crystalline_order": false, "formation_energy_ev_per_atom": -3.257, "r2scan_gap_ev": 4.279, "hse06_gap_ev": 5.353, "relaxation": {"converged": true, "steps": 8, "energy_change_ev": -0.111, "largest_force_left_ev_per_angstrom": 0.043}, "structure_from_the_learned_potential": {"cubic_cell_side_angstrom": 10.467, "positions_angstrom": {"La": [[2.794, 10.224, 7.01], [9.31, 9.289, 5.712], [5.039, 9.385, 1.241], [1.305, 6.888, 8.134], [5.163, 5.557, 6.854], [6.791, 5.169, 0.36], [0.742, 1.505, 4.446], [8.233, 3.52, 7.556], [7.133, 0.918, 3.557], [4.395, 2.403, 9.46], [6.393, 9.548, 8.157], [9.821, 9.247, 2.002]], "Mg": [[4.624, 6.383, 3.348], [1.076, 2.621, 9.593], [2.318, 4.895, 4.483], [2.095, 6.804, 1.638], [8.408, 6.974, 7.891], [7.324, 7.481, 2.823], [9.235, 3.114, 1.852], [9.935, 0.115, 8.457]], "O": [[7.417, 5.38, 8.502], [2.455, 2.41, 7.989], [4.097, 5.414, 4.934], [1.992, 8.146, 6.045], [9.234, 4.702, 0.689], [8.696, 9.032, 8.02], [2.361, 4.939, 2.424], [1.462, 9.188, 8.801], [9.181, 4.986, 4.226], [1.585, 9.404, 1.105], [8.975, 7.574, 3.947], [0.917, 6.421, 4.426], [8.164, 7.083, 0.954], [7.154, 9.381, 2.173], [7.045, 4.521, 5.56], [6.251, 0.429, 10.187], [0.285, 0.439, 6.604], [3.028, 2.591, 3.131], [2.655, 6.823, 10.176], [5.01, 2.087, 4.946], [4.757, 6.764, 1.308], [0.62, 2.851, 2.363], [2.48, 3.069, 0.446], [5.49, 3.295, 7.419], [7.267, 1.764, 6.209], [4.971, 0.879, 7.414], [8.404, 1.422, 1.165], [9.695, 6.686, 6.358], [0.63, 0.79, 9.943], [2.892, 0.585, 4.757], [6.828, 7.432, 6.551], [4.748, 5.265, 9.557], [1.45, 3.478, 5.615], [0.27, 3.722, 8.086], [9.837, 6.631, 9.383], [8.417, 1.366, 8.917], [5.059, 7.973, 9.514], [0.19, 6.966, 1.457], [6.737, 2.932, 10.159], [3.34, 0.202, 9.93], [6.726, 5.549, 3.03], [6.981, 9.718, 5.399], [2.909, 7.587, 3.341], [7.774, 3.175, 3.215], [4.769, 0.672, 2.771], [9.325, 0.374, 3.803], [0.762, 9.078, 3.956], [5.732, 7.841, 4.033], [4.718, 8.809, 6.424], [2.536, 5.029, 7.427]], "Si": [[7.525, 1.487, 10.282], [1.776, 7.916, 4.444], [5.697, 1.999, 6.453], [4.26, 6.69, 10.182], [9.555, 6.305, 0.496], [7.56, 4.562, 4.044], [9.762, 6.386, 4.752], [1.807, 10.108, 10.147], [2.113, 3.406, 1.987], [5.995, 8.416, 5.497], [1.684, 3.652, 7.222], [3.922, 1.451, 3.882]]}}, "structure_relaxed_by_dft": {"cubic_cell_side_angstrom": 10.467, "positions_angstrom": {"La": [[2.828, 10.203, 7.025], [9.27, 9.277, 5.715], [4.954, 9.366, 1.287], [1.275, 6.873, 8.132], [5.166, 5.568, 6.837], [6.78, 5.194, 0.367], [0.722, 1.48, 4.47], [8.268, 3.535, 7.567], [7.111, 0.916, 3.532], [4.417, 2.399, 9.428], [6.416, 9.54, 8.214], [9.865, 9.234, 1.987]], "Mg": [[4.629, 6.366, 3.372], [1.122, 2.614, 9.583], [2.297, 4.878, 4.481], [2.099, 6.785, 1.645], [8.413, 6.965, 7.884], [7.304, 7.487, 2.835], [9.228, 3.114, 1.839], [9.94, 0.105, 8.46]], "O": [[7.419, 5.378, 8.494], [2.466, 2.421, 7.974], [4.086, 5.364, 4.916], [2.025, 8.142, 6.029], [9.229, 4.703, 0.681], [8.696, 9.028, 8.039], [2.318, 4.926, 2.424], [1.43, 9.192, 8.766], [9.207, 4.992, 4.2], [1.639, 9.389, 1.06], [8.977, 7.586, 3.927], [0.929, 6.447, 4.406], [8.171, 7.095, 0.945], [7.057, 9.364, 2.169], [7.063, 4.553, 5.549], [6.22, 0.438, 10.239], [0.261, 0.451, 6.586], [2.999, 2.618, 3.186], [2.643, 6.815, 10.167], [5.033, 2.105, 4.943], [4.743, 6.752, 1.321], [0.608, 2.805, 2.333], [2.508, 3.055, 0.465], [5.523, 3.299, 7.421], [7.308, 1.804, 6.187], [5.018, 0.884, 7.39], [8.41, 1.396, 1.169], [9.698, 6.702, 6.334], [0.631, 0.793, 9.936], [2.893, 0.608, 4.805], [6.846, 7.474, 6.576], [4.732, 5.242, 9.573], [1.405, 3.486, 5.629], [0.306, 3.751, 8.113], [9.831, 6.619, 9.383], [8.376, 1.324, 8.931], [5.065, 7.937, 9.539], [0.204, 6.963, 1.447], [6.735, 2.936, 10.208], [3.327, 0.198, 9.842], [6.747, 5.551, 3.019], [6.928, 9.758, 5.399], [2.933, 7.612, 3.324], [7.789, 3.182, 3.21], [4.74, 0.7, 2.783], [9.307, 0.328, 3.792], [0.796, 9.114, 3.953], [5.727, 7.814, 4.073], [4.71, 8.772, 6.468], [2.554, 5.054, 7.391]], "Si": [[7.507, 1.483, 10.304], [1.799, 7.933, 4.43], [5.737, 2.016, 6.44], [4.243, 6.665, 10.193], [9.556, 6.305, 0.497], [7.584, 4.572, 4.031], [9.776, 6.4, 4.726], [1.805, 10.107, 10.104], [2.093, 3.39, 1.995], [5.989, 8.429, 5.522], [1.702, 3.678, 7.22], [3.911, 1.478, 3.915]]}}, "run_times": ["a learned potential's quench at 7 K/ps in LAMMPS, 4 melts to a run, 4 runs (397 to 402 atoms): 3,033 to 3,210 s each on 4 vCPUs (AMD EPYC).", "a learned potential's quench of 6 small cells in LAMMPS (77 atoms): 225 s on 4 vCPUs (AMD EPYC).", "r²SCAN relaxation, 6 runs (77 to 82 atoms): 33 to 97 s each on 16 vCPUs (AMD EPYC, Intel Xeon).", "r²SCAN single point, 6 runs (77 to 82 atoms): 6 to 11 s each on 16 vCPUs (AMD EPYC).", "HSE06 single point, 6 runs (77 to 82 atoms): 14 to 22 s each on 16 vCPUs (AMD EPYC)."]}